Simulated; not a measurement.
{"material": "R-3c IrF₃(10-11) on P4₂/mnm MnF₂(100)", "family": "junctions of semiconductors and insulators", "design": {"substrate": "MnF2", "film": "IrF3", "fit": 1}, "method": "One abrupt interface between two stoichiometric slabs in vacuum, at 0 K, with the film strained to the substrate. Indices are on the axes of each space group's standard setting. Each crystal was relaxed beforehand in r²SCAN+rVV10 in VASP. The learned potential PET-MAD ranked its faces and endings, and with D3 chose the arrangement, and but for magnetic metals and some other magnets set the film's thinning and inner displacements and each slab's far face, which DFT holds as they are. r²SCAN+rVV10 in our DFT code (PAW, 480 eV, dipole correction) relaxed up to 6 Å on each side of the interface, and the same atoms of each slab alone, for up to three pairs of endings. The values are those of the pair with the highest work of separation less the cost of its two cuts, which is the potential's less what the bare slabs gain in DFT. That pair's bare film is then compared, by its shape, with a table, made once beforehand, of the substrates that this library's calculations relaxed for the same cut of its face. Here the most like of them lies clearly above the lowest in a cell that tiles this one, of those with no more paired anions. So the film is also started from that lowest slab, strained to fit, and relaxed and run in the same way as the search's. It ends 0.43 J/m² lower, so the work of separation, the film's bare levels and the dipole are that film's. The field that carries the film's band edges to the interface in the joined cell is still fitted with the search's own film. Band edges are those of the unstrained bulk crystals in HSE06, plus any spin–orbit shift, lined up by the atoms' potentials in each slab's middle, and followed to the interface along any field there. The spin–orbit shifts of IrF₃ are from r²SCAN in VASP.", "check_against_measurements": {"summary": "The valence offsets were compared with published measurements on 103 pairs, whatever face was measured, and the conduction offsets on 40, many of them derived from measured gaps. They were 0.91 and 0.93 eV off (root mean square). Half of the valence offsets were within 0.38 eV, but 19 missed by over 1 eV, and the worst by 3.9 eV. Sorted afterwards, those with a face that is said to be made neutral by a partly filled plane, or with a warning of a field, did no better than predicting no change, and those with a gap of over 6 eV were about 1.2 eV off. The work and the dipole are unchecked. About a fifth of the library was added after this comparison: most of its magnets, ordered alloys and semimetals, every crystal of over 24 atoms, and those with Pr, Nd or a noble gas.", "properties": {"valence offset": {"bar": "missed, with a mean error in a change of 0.92 eV, against a bar of 0.35 and 1.76 for predicting no change", "least_change_taken_as_resolved": "0.95 eV"}, "conduction offset": {"bar": "missed, with a mean error in a change of 0.70 eV, against a bar of 0.35 and 1.42 for predicting no change", "least_change_taken_as_resolved": "0.95 eV"}}}, "known_limit": "Our DFT code often warns that a k-mesh, which is shifted off Γ, lacks the crystal's symmetry. For 107 bulk crystals with that warning, the HSE06 gaps were within 0.1 eV of VASP's. Its effect on the slabs is untested.", "warnings": ["HSE06 can miss a magnet's gap by over 1 eV. It makes those of iron(III)'s and chromium(III)'s oxides too wide, and those of manganese(II)'s compounds too narrow.", "Nothing tests how far the two crystals would react in time, or whether this interface could be grown. Other faces, endings or oxygen contents can give very different values."], "caution": "Some of these results are doubtful; see the notes after them.", "substrate": {"formula": "MnF2", "space_group": "P4_2/mnm", "lattice_lengths_A": [4.835, 4.835, 3.29], "face": "(100)", "cells_in_the_ending": 1, "outer_planes_before_relaxing": "F, Mn at 0.9 Å, F at 1.9 Å, F at 2.4 Å", "on_the_relaxed_bare_face": "each element's outermost atom lies at a depth of 0.0 Å for F and 0.9 Å for Mn", "space_group_note": "The group is that without the spins. The cell was relaxed in a magnetic order of lower symmetry.", "hse06_gap_eV": 4.81, "r2scan_rvv10_gap_without_spin_orbit_coupling_eV": 2.88, "spin_orbit_coupling_included": false, "bare_ionisation_energy_eV": 7.55, "bare_electron_affinity_eV": 2.74}, "film": {"formula": "IrF3", "space_group": "R-3c", "lattice_lengths_A": [4.888, 4.888, 13.604], "face": "(10-11)", "cells_in_the_ending": 2, "outer_planes_before_relaxing": "IrF₂, F₂ at 1.0 Å, Ir₂F₂ at 1.9 Å, F₂ at 2.3 Å", "on_the_relaxed_bare_face": "each element's outermost atom lies at a depth of 0.0 Å for F and 1.2 Å for Ir", "note": "The lattice lengths are the unstrained crystal's, and the bare levels the strained film's.", "hse06_gap_eV": 3.23, "r2scan_rvv10_gap_without_spin_orbit_coupling_eV": 1.74, "spin_orbit_coupling_included": true, "bare_ionisation_energy_eV": 8.08, "bare_electron_affinity_eV": 4.85}, "fit": "2 cells of IrF₃(10-11) on 3 of MnF₂(100), with [1-210] along [010], in 47.7 Å² and 144 atoms; the film is strained by +3.9% and −1.1% in the plane and −1.6% along its normal", "values": {"valence_offset_eV": null, "conduction_offset_eV": null, "work_of_separation_J_per_m2": 0.41, "shortest_distance_across_A": 2.01, "interface_dipole_eV": null, "alignment": null}, "standard_errors": {}, "definitions": {"valence_offset_eV": "The film's valence edge less the substrate's.", "conduction_offset_eV": "The film's conduction edge less the substrate's.", "work_of_separation_J_per_m2": "The energy to part the interface into two relaxed slabs, with the film still strained.", "shortest_distance_across_A": "The shortest distance between an atom of the substrate and one of the film.", "interface_dipole_eV": "How far joining raises the film's levels against the substrate's, from where a common vacuum level puts them."}, "search": ["the learned potential PET-MAD, with D3's dispersion, relaxed 32 placings, and has a work of separation of 0.41 J/m² for this one, against its own bare slabs", "MnF₂ ends, before relaxing and in one cell of its face, in F, Mn at 0.9 Å, F at 1.9 Å, F at 2.4 Å", "IrF₃(10-11) is made neutral by a partly filled outer plane, and ends, before relaxing and in 2 cells of its face, in IrF₂, F₂ at 1.0 Å, Ir₂F₂ at 1.9 Å, F₂ at 2.3 Å", "the potential has no spin, and was given Zn in place of Mn", "in the search, magnetic MnF₂ kept its bulk's structure throughout"], "other_endings": [], "bonding": "shortest distance across 2.01 Å (F–Mn, the film's atom first); contacts within 1.17 times their covalent radii and 0.7 Å of both atoms' shortest: F–Mn 2.1 per nm² at 2.01 Å, Ir–F 4.2 per nm² at 2.02–2.03 Å, Ir–Mn 2.1 per nm² at 2.40 Å", "magnetism": ["bulk MnF₂ is antiferromagnetic, with 4.6 µB on Mn, which came lowest from 7 collinear starts in VASP's r²SCAN before it was relaxed, by 15 meV for each magnetic atom; longer and non-collinear orders weren't tried, and the real crystal's may differ", "in our DFT code's spheres, which differ from VASP's, its magnetic atoms nearest the interface have 3.8 to 4.1 µB on Mn, against 4.1 µB on Mn at the bare face; inside the slab they have 4.2 µB on Mn", "MnF₂'s cells are counted as magnetic ones, and its slab's moments needn't cancel", "with spins started as in the bulk, the joined cell has −2.0 µB, and its parts 0.0"], "moments_of_the_structures_atoms_bohr_magnetons": [-0.07, -4.18, -0.02, 0.02, 4.2, 0.03, -0.03, -4.2, -0.03, 0.03, 4.2, 0.03, -0.03, -4.2, -0.03, 0.03, 4.2, 0.03, -0.01, -4.14, -0.01, 0.02, 3.79, 0.04, -0.07, -4.18, -0.02, 0.02, 4.2, 0.03, -0.03, -4.2, -0.03, 0.03, 4.2, 0.03, -0.03, -4.2, -0.03, 0.03, 4.2, 0.04, -0.03, -4.26, -0.03, 0.03, 4.11, 0.07, -0.07, -4.18, -0.02, 0.02, 4.2, 0.03, -0.03, -4.2, -0.03, 0.03, 4.2, 0.03, -0.03, -4.2, -0.03, 0.03, 4.2, 0.02, -0.03, -4.13, -0.04, 0.03, 4.1, 0.01, 0.02, 0.0, 0.04, -0.02, -0.02, -0.02, 0.0, 0.04, -0.05, -0.01, -0.0, -0.01, -0.0, -0.0, -0.0, 0.0, -0.0, -0.0, 0.0, -0.0, -0.0, 0.0, 0.0, -0.0, -0.0, -0.0, 0.0, -0.0, -0.0, -0.0, -0.0, -0.0, -0.0, -0.0, -0.0, -0.0, -0.0, -0.0, -0.0, -0.0, -0.0, -0.0, -0.0, -0.0, -0.0, -0.0, -0.0, -0.0, -0.0, -0.0, -0.0, -0.0, -0.0, -0.0, -0.0, -0.02, -0.03, -0.0, -0.02, -0.01, 0.0, -0.03, -0.02, -0.2, -0.2, -0.09, -0.06, -0.04, 0.0, -0.0, 0.01, -0.26], "structure": {"cell_A": [[0.0, 4.835, 0.0], [-9.869, 0.0, 0.0], [0.0, 0.0, 51.2]], "symbols": "F Mn F F Mn F F Mn F F Mn F F Mn F F Mn F F Mn F F Mn F F Mn F F Mn F F Mn F F Mn F F Mn F F Mn F F Mn F F Mn F F Mn F F Mn F F Mn F F Mn F F Mn F F Mn F F Mn F F Mn F Ir F F F F F F Ir Ir F F F F F F Ir Ir F F F F F F Ir Ir F F F F F F Ir Ir F F F F F F Ir Ir F F F F F F Ir Ir F F F F F F Ir Ir F F F F F F Ir Ir F F F F F F Ir", "substrate_atoms": 72, "positions_from_the_learned_potential_A": [[-6.58, 1.47, 6.6], [-4.93, 2.42, 7.55], [-6.58, 3.37, 8.49], [-4.93, 0.95, 9.01], [-6.58, 4.84, 9.96], [-4.93, 3.89, 10.91], [-6.58, 1.47, 11.43], [-4.93, 2.42, 12.38], [-6.58, 3.37, 13.33], [-4.93, 0.95, 13.85], [-6.58, 4.84, 14.8], [-4.93, 3.89, 15.75], [-6.58, 1.47, 16.27], [-4.93, 2.42, 17.22], [-6.58, 3.37, 18.16], [-4.93, 0.95, 18.69], [-6.58, 0.0, 19.63], [-4.93, 3.89, 20.58], [-6.58, 1.47, 21.1], [-4.93, 2.42, 22.05], [-6.58, 3.37, 23.0], [-4.93, 0.95, 23.52], [-6.58, 0.0, 24.47], [-4.93, 3.89, 25.42], [-3.29, 1.47, 6.6], [-1.64, 2.42, 7.55], [-3.29, 3.37, 8.49], [-1.64, 0.95, 9.01], [-3.29, 4.84, 9.96], [-1.64, 3.89, 10.91], [-3.29, 1.47, 11.43], [-1.64, 2.42, 12.38], [-3.29, 3.37, 13.33], [-1.64, 0.95, 13.85], [-3.29, 4.84, 14.8], [-1.64, 3.89, 15.75], [-3.29, 1.47, 16.27], [-1.64, 2.42, 17.22], [-3.29, 3.37, 18.16], [-1.64, 0.95, 18.69], [-3.29, 0.0, 19.63], [-1.64, 3.89, 20.58], [-3.29, 1.47, 21.1], [-1.64, 2.42, 22.05], [-3.29, 3.37, 23.0], [-1.64, 0.95, 23.52], [-3.29, 0.0, 24.47], [-1.64, 3.89, 25.42], [0.0, 1.47, 6.6], [-8.22, 2.42, 7.55], [0.0, 3.37, 8.49], [-8.22, 0.95, 9.01], [0.0, 4.84, 9.96], [-8.22, 3.89, 10.91], [0.0, 1.47, 11.43], [-8.22, 2.42, 12.38], [0.0, 3.37, 13.33], [-8.22, 0.95, 13.85], [0.0, 4.84, 14.8], [-8.22, 3.89, 15.75], [0.0, 1.47, 16.27], [-8.22, 2.42, 17.22], [0.0, 3.37, 18.16], [-8.22, 0.95, 18.69], [0.0, 0.0, 19.63], [-8.22, 3.89, 20.58], [0.0, 1.47, 21.1], [-8.22, 2.42, 22.05], [0.0, 3.37, 23.0], [-8.22, 0.95, 23.52], [0.0, 0.0, 24.47], [-8.22, 3.89, 25.42], [-8.71, 1.74, 43.68], [-0.14, 3.14, 44.29], [-5.5, 1.01, 44.6], [-7.29, 2.85, 44.59], [-2.71, 4.63, 44.11], [-0.47, 0.89, 43.05], [-5.09, 3.34, 43.28], [-6.26, 1.9, 43.14], [-1.41, 4.0, 42.9], [-7.61, 0.14, 42.78], [-2.56, 2.38, 42.69], [-9.86, 3.31, 41.63], [-4.98, 0.98, 41.93], [-6.99, 2.64, 41.33], [-2.36, 4.81, 41.34], [-8.21, 4.17, 40.92], [-3.34, 1.7, 40.96], [-9.36, 0.95, 40.62], [-4.39, 3.38, 40.62], [-6.63, 0.18, 39.99], [-1.79, 2.49, 39.94], [-8.95, 3.39, 39.21], [-4.01, 0.97, 39.21], [-5.13, 4.17, 38.94], [-0.2, 1.75, 38.94], [-6.25, 2.53, 38.66], [-1.32, 0.11, 38.66], [-8.51, 0.94, 37.94], [-3.58, 3.36, 37.94], [-5.83, 0.11, 37.23], [-0.9, 2.53, 37.23], [-6.95, 1.75, 36.95], [-2.01, 4.17, 36.95], [-8.07, 3.39, 36.67], [-3.13, 0.98, 36.67], [-5.39, 2.56, 35.95], [-0.45, 0.14, 35.95], [-7.64, 0.97, 35.24], [-2.71, 3.39, 35.24], [-3.83, 1.75, 34.96], [-8.76, 4.17, 34.96], [-4.95, 0.11, 34.68], [-0.01, 2.53, 34.68], [-7.2, 3.36, 33.96], [-2.27, 0.94, 33.96], [-4.53, 2.53, 33.25], [-9.46, 0.11, 33.25], [-5.64, 4.17, 32.97], [-0.71, 1.75, 32.97], [-6.76, 0.98, 32.7], [-1.83, 3.39, 32.7], [-4.1, 0.15, 31.98], [-9.04, 2.6, 32.0], [-6.36, 3.39, 31.27], [-1.44, 0.98, 31.28], [-2.55, 4.17, 30.97], [-7.5, 1.76, 30.99], [-3.72, 2.57, 30.65], [-8.67, 0.17, 30.7], [-5.99, 0.9, 30.01], [-1.01, 3.34, 30.0], [-3.29, 0.11, 29.3], [-8.18, 2.57, 29.31], [-4.43, 1.72, 28.97], [-9.38, 4.18, 28.98], [-5.58, 3.22, 28.55], [-0.61, 0.83, 28.63], [-3.03, 2.43, 27.94], [-7.94, 0.28, 27.95], [-5.02, 0.77, 27.33], [-0.08, 3.33, 27.41], [-6.52, 4.4, 26.76]], "relaxed_positions_A": [[-6.58, 1.47, 6.6], [-4.93, 2.42, 7.55], [-6.58, 3.37, 8.49], [-4.93, 0.95, 9.01], [-6.58, 4.84, 9.96], [-4.93, 3.89, 10.91], [-6.58, 1.47, 11.43], [-4.93, 2.42, 12.38], [-6.58, 3.37, 13.33], [-4.93, 0.95, 13.85], [-6.58, 4.84, 14.8], [-4.93, 3.89, 15.75], [-6.58, 1.47, 16.27], [-4.93, 2.42, 17.22], [-6.58, 3.37, 18.16], [-4.93, 0.95, 18.69], [-6.58, 0.0, 19.63], [-4.96, 3.76, 20.41], [-6.6, 1.16, 21.4], [-4.86, 2.38, 21.92], [-6.56, 3.4, 22.7], [-4.79, 1.02, 23.53], [-6.64, 0.29, 23.78], [-4.89, 3.71, 25.16], [-3.29, 1.47, 6.6], [-1.64, 2.42, 7.55], [-3.29, 3.37, 8.49], [-1.64, 0.95, 9.01], [-3.29, 4.84, 9.96], [-1.64, 3.89, 10.91], [-3.29, 1.47, 11.43], [-1.64, 2.42, 12.38], [-3.29, 3.37, 13.33], [-1.64, 0.95, 13.85], [-3.29, 4.84, 14.8], [-1.64, 3.89, 15.75], [-3.29, 1.47, 16.27], [-1.64, 2.42, 17.22], [-3.29, 3.37, 18.16], [-1.64, 0.95, 18.69], [-3.29, 0.0, 19.63], [-1.63, 3.83, 20.58], [-3.18, 1.41, 21.16], [-1.63, 2.52, 22.31], [-3.43, 3.58, 22.72], [-1.59, 0.92, 23.73], [-3.22, -0.18, 24.51], [-1.68, 3.36, 24.54], [0.0, 1.47, 6.6], [-8.22, 2.42, 7.55], [0.0, 3.37, 8.49], [-8.22, 0.95, 9.01], [0.0, 4.84, 9.96], [-8.22, 3.89, 10.91], [0.0, 1.47, 11.43], [-8.22, 2.42, 12.38], [0.0, 3.37, 13.33], [-8.22, 0.95, 13.85], [0.0, 4.84, 14.8], [-8.22, 3.89, 15.75], [0.0, 1.47, 16.27], [-8.22, 2.42, 17.22], [0.0, 3.37, 18.16], [-8.22, 0.95, 18.69], [0.0, 0.0, 19.63], [-8.2, 3.78, 20.43], [-0.07, 1.43, 21.16], [-8.28, 2.39, 21.94], [0.18, 3.58, 22.79], [-8.46, 1.1, 23.63], [-0.03, -0.21, 24.58], [-7.79, 3.77, 25.12], [-8.57, 2.36, 42.84], [0.01, 3.75, 43.46], [-5.36, 1.63, 43.77], [-7.15, 3.47, 43.75], [-2.57, 5.25, 43.27], [-0.32, 1.51, 42.22], [-4.95, 3.96, 42.44], [-6.11, 2.52, 42.31], [-1.26, 4.62, 42.06], [-7.46, 0.76, 41.94], [-2.42, 3.0, 41.85], [-9.71, 3.93, 40.79], [-4.84, 1.6, 41.1], [-6.85, 3.26, 40.5], [-2.22, 5.43, 40.5], [-8.06, 4.79, 40.08], [-3.2, 2.32, 40.13], [-9.21, 1.57, 39.78], [-4.25, 4.0, 39.79], [-6.49, 0.8, 39.15], [-1.65, 3.11, 39.1], [-8.8, 4.01, 38.38], [-3.87, 1.59, 38.38], [-4.99, 4.79, 38.1], [-0.06, 2.37, 38.1], [-6.11, 3.15, 37.82], [-1.18, 0.73, 37.82], [-8.37, 1.56, 37.1], [-3.43, 3.98, 37.1], [-5.69, 0.73, 36.39], [-0.75, 3.15, 36.39], [-6.8, 2.37, 36.11], [-1.87, 4.79, 36.11], [-7.92, 4.01, 35.84], [-2.99, 1.6, 35.84], [-5.24, 3.18, 35.12], [-0.31, 0.76, 35.12], [-7.5, 1.59, 34.4], [-2.56, 4.01, 34.4], [-3.68, 2.37, 34.12], [-8.62, 4.79, 34.12], [-4.8, 0.73, 33.85], [0.13, 3.15, 33.85], [-7.06, 3.98, 33.13], [-2.13, 1.56, 33.13], [-4.38, 3.15, 32.41], [-9.32, 0.73, 32.41], [-5.5, 4.79, 32.14], [-0.56, 2.37, 32.14], [-6.62, 1.6, 31.86], [-1.68, 4.01, 31.86], [-3.96, 0.77, 31.13], [-8.88, 3.21, 31.17], [-6.22, 4.01, 30.44], [-1.27, 1.59, 30.43], [-2.4, 4.79, 30.14], [-7.35, 2.38, 30.16], [-3.57, 3.19, 29.83], [-8.49, 0.76, 29.89], [-5.84, 1.52, 29.16], [-0.82, 4.0, 29.2], [-3.1, 0.71, 28.44], [-8.03, 3.25, 28.48], [-4.25, 2.31, 28.15], [-9.22, 4.9, 28.18], [-5.41, 3.86, 27.91], [-0.4, 1.6, 27.83], [-2.85, 3.07, 27.1], [-7.78, 0.95, 27.07], [-4.81, 1.22, 26.55], [-0.16, 4.2, 26.54], [-6.32, 4.75, 26.13]], "largest_force_eV_per_A": 0.353}, "notes_on_the_results": {"warnings": ["The slab of IrF₃ carries a field. The values are less sure for that.", "Alone, the slab of IrF₃ has states deep in its gap, as a face that isn't fully reconstructed does. Its bare levels, the dipole and the work may therefore be far from a real surface's, and so may the line-up where the crystals hardly bond.", "The joined cell has next to no gap in r²SCAN, so the offsets depend on how the states there are filled.", "Alone, the slab of IrF₃ has rearranged, moving an atom of F by 1.9 Å. Its bare levels are that slab's, and the work is measured against it.", "Relaxation hadn't settled in the joined cell (0.35 eV/Å).", "The joined cell is the search's own, and wasn't started again from the lower bare film, so it may not be the lowest. A lower one would have a higher work, and could have another line-up and dipole.", "The comparison with measurements had each search's own bare slabs and joined cell, so it doesn't test a work that is found this way."], "why_null": "Values of valence_offset_eV, conduction_offset_eV, interface_dipole_eV and alignment that aren't known to be sound are left out."}, "run_times": ["structure search with the learned potential PET-MAD and D3 (144 atoms): 302 s on 16 vCPUs (Intel Xeon).", "r²SCAN+rVV10 potentials and edges of a bulk crystal in our DFT code, 2 runs (6 to 8 atoms): 5 to 6 s each on 16 vCPUs (AMD EPYC).", "HSE06 band edges of a bulk crystal in our DFT code, 2 runs (6 to 8 atoms): 9 to 20 s each on 16 vCPUs (AMD EPYC, Intel Xeon).", "r²SCAN+rVV10 relaxation of a slab in our DFT code, 5 runs (72 to 144 atoms): 186 to 3,814 s each on 16 vCPUs (Intel Xeon).", "r²SCAN+rVV10 single point of a slab in our DFT code, 3 runs (72 to 144 atoms): 36 to 1,153 s each on 16 vCPUs (AMD EPYC, Intel Xeon).", "r²SCAN+rVV10 relaxation of the film that starts from the table's slab in our DFT code (72 atoms): 156 s on 16 vCPUs (Intel Xeon).", "r²SCAN+rVV10 single point of the film that starts from the table's slab in our DFT code (72 atoms): 40 s on 16 vCPUs (Intel Xeon).", "HSE06 band edges of MnF₂, at listed points and over the zone, in our DFT code (6 atoms): 16 s on 16 vCPUs (Intel Xeon).", "HSE06 band edges of IrF₃, at listed points and over the zone, in our DFT code (8 atoms): 14 s on 16 vCPUs (Intel Xeon)."]}